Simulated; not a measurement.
{"series": "Wet etching by F⁻, with 3 further water molecules: Si–CH₃, with OH or OSiH₃ on the centre", "what_changes": "the number of OSiH₃ groups on the centre", "about": "These values are gathered from the members' own records, and the series may have further members that aren't given here. A pair of members is compared in the methods that have both. The methods disagree on it if two put it in opposite orders, each by more than any stated margin, and it's otherwise too close to tell if one is within that margin. Signs are counted likewise. A percentage is null where the mean size is within the margin. Agreement between methods doesn't show that they're right.", "quantities": [{"quantity": "the free-energy barrier at 25 °C, in kJ/mol, as the largest rise from the separate reactants, their complex or an intermediate", "methods_and_checks": ["Each cluster is a free molecule, whose name gives the bond that breaks after a dash, or as atoms 1 and 2 of its SMILES, and one step's rate isn't a film's etch rate. The functionals' values are def2-TZVPD single points by PySCF 2.15.1, in SMD water unless another continuum is named, on B3LYP-D4's structures, which a learned potential proposed, and with B3LYP-D4's vibrations. Any CCSD(T) is Psi4 1.11's DLPNO, with MP2's correction to the basis limit and ωB97M-V's solvation. The separate reactants are the cluster alone, and the etchant with its waters, each at 1 mol/L but for water, which is pure. Every method's barrier is along the path whose top is the lowest found by ωB97M-V, though it may start from a minimum beside that path, and every method's highest free energy is on that same path, which needn't be the lowest by the other methods. These calculations missed their check against measurements. ωB97M-V's barriers are 13 kJ/mol (17%) off on average for molecules in water, and order 49 of 53 clearly different pairs rightly, but its differences are about as far off as the measured ones are large. Against films' etch rates it's 27 kJ/mol (30%) off for Si, Ge and their compounds, and 44 (54%) too low for metals' oxides. It orders only 24 of 35 clear pairs of films rightly, and wrongly makes nitride faster than silica in dilute HF, and Ge slower than Si in H₂O₂."], "members": [{"member": "Si(OH)₃–CH₃", "note": "Associative.", "ωB97M-V": 158.2, "PBE0-D3(BJ)": 156.2, "r²SCAN-D4": 146.7, "LC-ωPBE-D3(BJ)": 173.5, "CCSD(T)": 160.3, "ωB97M-V in C-PCM": 150.0}, {"member": "Si(OSiH₃)(OH)₂–CH₃", "note": "Associative.", "ωB97M-V": 164.2, "PBE0-D3(BJ)": 163.1, "r²SCAN-D4": 151.3, "LC-ωPBE-D3(BJ)": 179.7, "CCSD(T)": 166.1, "ωB97M-V in C-PCM": 158.4}, {"member": "Si(OSiH₃)₂(OH)–CH₃", "note": "Associative.", "ωB97M-V": 169.6, "PBE0-D3(BJ)": 170.6, "r²SCAN-D4": 158.7, "LC-ωPBE-D3(BJ)": 184.7, "ωB97M-V in C-PCM": 164.2}, {"member": "Si(OSiH₃)₃–CH₃", "note": "Associative. Its record lists a doubt.", "ωB97M-V": 188.1, "PBE0-D3(BJ)": 195.0, "r²SCAN-D4": 173.4, "LC-ωPBE-D3(BJ)": 199.8, "CCSD(T)": 202.9, "ωB97M-V in C-PCM": 184.1}], "agreement": {"margin": 4.0, "all methods": {"on_each_member's_sign": {"agree": 4, "disagree": 0}, "on_each_pair's_order": {"agree": 6, "disagree": 0}}, "PBE0-D3(BJ) against ωB97M-V": {"on_each_member's_sign": {"agree": 4, "disagree": 0}, "on_each_pair's_order": {"agree": 6, "disagree": 0}, "mean_difference": 1.2, "mean_absolute_difference_as_percent_of_the_mean_size": 1.6, "mean_absolute_difference_in_changes_between_members_as_percent_of_their_mean_size": 30.3}, "r²SCAN-D4 against ωB97M-V": {"on_each_member's_sign": {"agree": 4, "disagree": 0}, "on_each_pair's_order": {"agree": 6, "disagree": 0}, "mean_difference": -12.5, "mean_absolute_difference_as_percent_of_the_mean_size": 7.4, "mean_absolute_difference_in_changes_between_members_as_percent_of_their_mean_size": 13.5}, "LC-ωPBE-D3(BJ) against ωB97M-V": {"on_each_member's_sign": {"agree": 4, "disagree": 0}, "on_each_pair's_order": {"agree": 6, "disagree": 0}, "mean_difference": 14.4, "mean_absolute_difference_as_percent_of_the_mean_size": 8.5, "mean_absolute_difference_in_changes_between_members_as_percent_of_their_mean_size": 12.2}, "ωB97M-V in C-PCM against ωB97M-V": {"on_each_member's_sign": {"agree": 4, "disagree": 0}, "on_each_pair's_order": {"agree": 6, "disagree": 0}, "mean_difference": -5.85, "mean_absolute_difference_as_percent_of_the_mean_size": 3.4, "mean_absolute_difference_in_changes_between_members_as_percent_of_their_mean_size": 13.7}, "CCSD(T) against ωB97M-V": {"on_each_member's_sign": {"agree": 3, "disagree": 0}, "on_each_pair's_order": {"agree": 3, "disagree": 0}, "mean_difference": 6.27, "mean_absolute_difference_as_percent_of_the_mean_size": 3.7, "mean_absolute_difference_in_changes_between_members_as_percent_of_their_mean_size": 43.1}}}, {"quantity": "the path's highest free energy above the separate reactants at 25 °C, in kJ/mol", "methods_and_checks": ["Each cluster is a free molecule, whose name gives the bond that breaks after a dash, or as atoms 1 and 2 of its SMILES, and one step's rate isn't a film's etch rate. The functionals' values are def2-TZVPD single points by PySCF 2.15.1, in SMD water unless another continuum is named, on B3LYP-D4's structures, which a learned potential proposed, and with B3LYP-D4's vibrations. Any CCSD(T) is Psi4 1.11's DLPNO, with MP2's correction to the basis limit and ωB97M-V's solvation. The separate reactants are the cluster alone, and the etchant with its waters, each at 1 mol/L but for water, which is pure. Every method's barrier is along the path whose top is the lowest found by ωB97M-V, though it may start from a minimum beside that path, and every method's highest free energy is on that same path, which needn't be the lowest by the other methods. These calculations missed their check against measurements. ωB97M-V's barriers are 13 kJ/mol (17%) off on average for molecules in water, and order 49 of 53 clearly different pairs rightly, but its differences are about as far off as the measured ones are large. Against films' etch rates it's 27 kJ/mol (30%) off for Si, Ge and their compounds, and 44 (54%) too low for metals' oxides. It orders only 24 of 35 clear pairs of films rightly, and wrongly makes nitride faster than silica in dilute HF, and Ge slower than Si in H₂O₂."], "members": [{"member": "Si(OH)₃–CH₃", "ωB97M-V": 158.2, "PBE0-D3(BJ)": 156.2, "r²SCAN-D4": 144.9, "LC-ωPBE-D3(BJ)": 173.5, "CCSD(T)": 160.3, "ωB97M-V in C-PCM": 150.0}, {"member": "Si(OSiH₃)(OH)₂–CH₃", "ωB97M-V": 164.2, "PBE0-D3(BJ)": 163.1, "r²SCAN-D4": 151.3, "LC-ωPBE-D3(BJ)": 179.7, "CCSD(T)": 166.1, "ωB97M-V in C-PCM": 158.4}, {"member": "Si(OSiH₃)₂(OH)–CH₃", "ωB97M-V": 169.6, "PBE0-D3(BJ)": 170.6, "r²SCAN-D4": 158.7, "LC-ωPBE-D3(BJ)": 184.7, "ωB97M-V in C-PCM": 164.2}, {"member": "Si(OSiH₃)₃–CH₃", "ωB97M-V": 188.1, "PBE0-D3(BJ)": 195.0, "r²SCAN-D4": 173.4, "LC-ωPBE-D3(BJ)": 199.8, "CCSD(T)": 202.9, "ωB97M-V in C-PCM": 184.1}], "agreement": {"margin": 4.0, "all methods": {"on_each_member's_sign": {"agree": 4, "disagree": 0}, "on_each_pair's_order": {"agree": 6, "disagree": 0}}, "PBE0-D3(BJ) against ωB97M-V": {"on_each_member's_sign": {"agree": 4, "disagree": 0}, "on_each_pair's_order": {"agree": 6, "disagree": 0}, "mean_difference": 1.2, "mean_absolute_difference_as_percent_of_the_mean_size": 1.6, "mean_absolute_difference_in_changes_between_members_as_percent_of_their_mean_size": 30.3}, "r²SCAN-D4 against ωB97M-V": {"on_each_member's_sign": {"agree": 4, "disagree": 0}, "on_each_pair's_order": {"agree": 6, "disagree": 0}, "mean_difference": -12.9, "mean_absolute_difference_as_percent_of_the_mean_size": 7.6, "mean_absolute_difference_in_changes_between_members_as_percent_of_their_mean_size": 12.4}, "LC-ωPBE-D3(BJ) against ωB97M-V": {"on_each_member's_sign": {"agree": 4, "disagree": 0}, "on_each_pair's_order": {"agree": 6, "disagree": 0}, "mean_difference": 14.4, "mean_absolute_difference_as_percent_of_the_mean_size": 8.5, "mean_absolute_difference_in_changes_between_members_as_percent_of_their_mean_size": 12.2}, "ωB97M-V in C-PCM against ωB97M-V": {"on_each_member's_sign": {"agree": 4, "disagree": 0}, "on_each_pair's_order": {"agree": 6, "disagree": 0}, "mean_difference": -5.85, "mean_absolute_difference_as_percent_of_the_mean_size": 3.4, "mean_absolute_difference_in_changes_between_members_as_percent_of_their_mean_size": 13.7}, "CCSD(T) against ωB97M-V": {"on_each_member's_sign": {"agree": 3, "disagree": 0}, "on_each_pair's_order": {"agree": 3, "disagree": 0}, "mean_difference": 6.27, "mean_absolute_difference_as_percent_of_the_mean_size": 3.7, "mean_absolute_difference_in_changes_between_members_as_percent_of_their_mean_size": 43.1}}}]}